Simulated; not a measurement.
{"series": "Adsorption of HBr on hydroxylated Al₂O₃, beyond DFT", "what_changes": "its form and face", "about": "These values are gathered from the members' own records, and the series may have further members that aren't given here. A pair of members is compared in the methods that have both. The methods disagree on it if two put it in opposite orders, each by more than any stated margin, and it's otherwise too close to tell if one is within that margin. Signs are counted likewise. A percentage is null where the mean size is within the margin. Agreement between methods doesn't show that they're right.", "quantities": [{"quantity": "adsorption energy, in eV", "methods_and_checks": ["Plane-wave PAW DFT, with one adsorbate in a periodic slab's cell. A learned potential proposed the poses, r²SCAN+rVV10 relaxed the best, and the other functionals took its lowest structure, which they relaxed again on metals and left as it was elsewhere, so another form may be lower in them. Each value is for the lowest structure found in which the adsorbate stays whole, counted from the clean slab and the free adsorbate, and is negative for binding. A member that reacted in every start, or in effect in its lowest structure, is missing. Reactions weren't searched for and no barrier was calculated, so a member with no remark on a lower product may be only metastable too. Members can also differ in their cell, as each one's coverage shows, and unlike surfaces in their slab's thickness and in how fully they're ended. The methods beyond DFT are single points on r²SCAN+rVV10's structures. The RPA takes the whole slab and PBEsol's orbitals, and rSE adds renormalised single excitations. A CCSD(T)-corrected value is RPA+rSE's on the slab, or failing that r²SCAN+rVV10's, plus CCSD(T)'s difference from it on a capped cluster."], "members": [{"member": "hydroxylated α-Al₂O₃(0001), with 15.3 bridging OH per nm²", "note": "0.7 per nm²; no bond to the surface; the search also met a lower product of a reaction, at -1.19 eV in r²SCAN+rVV10; in r²SCAN+rVV10 its class is unchecked against measurements; in RPA+rSE its class is unchecked against measurements", "RPA+rSE": -0.29, "RPA": -0.19, "r²SCAN+rVV10": -0.31, "rev-vdW-DF2": -0.29, "RPBE-D3": -0.32, "HSE06-D3": -0.35, "ωB97M-V": -0.3}, {"member": "amorphous Al₂O₃ with 7.2 OH per nm²", "note": "0.9 per nm²; hydrogen-bonded; counted from a metastable form of the clean slab; the search also met a lower product of a reaction, at -1.45 eV in r²SCAN+rVV10; in r²SCAN+rVV10 its class is unchecked against measurements; in RPA+rSE its class is unchecked against measurements", "RPA+rSE": -0.43, "RPA": -0.29, "r²SCAN+rVV10": -0.52, "rev-vdW-DF2": -0.47, "RPBE-D3": -0.5, "HSE06-D3": -0.54, "ωB97M-V": -0.44}], "agreement": {"margin": 0.05, "all methods": {"on_each_member's_sign": {"agree": 2, "disagree": 0}, "on_each_pair's_order": {"agree": 1, "disagree": 0}}, "RPA against RPA+rSE": {"on_each_member's_sign": {"agree": 2, "disagree": 0}, "on_each_pair's_order": {"agree": 1, "disagree": 0}, "mean_difference": 0.12, "mean_absolute_difference_as_percent_of_the_mean_size": 33.3, "mean_absolute_difference_in_changes_between_members_as_percent_of_their_mean_size": 28.6}, "r²SCAN+rVV10 against RPA+rSE": {"on_each_member's_sign": {"agree": 2, "disagree": 0}, "on_each_pair's_order": {"agree": 1, "disagree": 0}, "mean_difference": -0.055, "mean_absolute_difference_as_percent_of_the_mean_size": 15.3, "mean_absolute_difference_in_changes_between_members_as_percent_of_their_mean_size": 50.0}, "rev-vdW-DF2 against RPA+rSE": {"on_each_member's_sign": {"agree": 2, "disagree": 0}, "on_each_pair's_order": {"agree": 1, "disagree": 0}, "mean_difference": -0.02, "mean_absolute_difference_as_percent_of_the_mean_size": 5.6, "mean_absolute_difference_in_changes_between_members_as_percent_of_their_mean_size": 28.6}, "RPBE-D3 against RPA+rSE": {"on_each_member's_sign": {"agree": 2, "disagree": 0}, "on_each_pair's_order": {"agree": 1, "disagree": 0}, "mean_difference": -0.05, "mean_absolute_difference_as_percent_of_the_mean_size": 13.9, "mean_absolute_difference_in_changes_between_members_as_percent_of_their_mean_size": 28.6}, "HSE06-D3 against RPA+rSE": {"on_each_member's_sign": {"agree": 2, "disagree": 0}, "on_each_pair's_order": {"agree": 1, "disagree": 0}, "mean_difference": -0.085, "mean_absolute_difference_as_percent_of_the_mean_size": 23.6, "mean_absolute_difference_in_changes_between_members_as_percent_of_their_mean_size": 35.7}, "ωB97M-V against RPA+rSE": {"on_each_member's_sign": {"agree": 2, "disagree": 0}, "on_each_pair's_order": {"agree": 1, "disagree": 0}, "mean_difference": -0.01, "mean_absolute_difference_as_percent_of_the_mean_size": 2.8, "mean_absolute_difference_in_changes_between_members_as_percent_of_their_mean_size": 0.0}}}]}